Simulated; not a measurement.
{"formula": "Sc6BSe5", "space_group": "C2/m", "property": "Bader charges", "method": {"name": "r²SCAN, with Bader's analysis of the density", "program": "our DFT code", "known_error": "In our tests on over 100 crystals, our DFT code's and VASP's mean charges of an element differed by 0.01 e in the median, and by about 0.3 e at most, in perchlorates, where our DFT code's match a calculation with all the electrons."}, "notes": ["A Bader charge is not an oxidation state: in a salt it's usually smaller, and in an alloy it also counts how the atoms share the space.", "Our own script averages the atoms' charges, and gives any maximum of the density on a bond between two like atoms of a non-metal or metalloid to those atoms.", "Electrons between the atoms, as in an electride, count as an atom's unless the density has a maximum there."], "values": {"mean_charges_e": {"Sc": 1.62, "B": -2.43, "Se": -1.45}, "mean_basin_volumes_Å3": {"Sc": 11.3, "B": 22.7, "Se": 29.1}}, "structure": {"cell": {"a": 6.621, "b": 11.439, "c": 6.603, "beta": 109.48}, "sites": [["Sc", "4i", 0.2186, 0, 0.7725], ["Sc", "8j", 0.2223, 0.1478, 0.2246], ["B", "2a", 0, 0, 0], ["Se", "2d", 0, 0.5, 0.5], ["Se", "4g", 0, 0.3343, 0], ["Se", "4h", 0, 0.1736, 0.5]], "relaxed_in": "r²SCAN", "starting_structure": "a guess, made by putting other elements into another crystal's structure, and relaxing or resizing it with learned potentials"}, "ground_state": {"method": "r²SCAN", "program": "our DFT code", "energy_above_hull_meV_per_atom": 0, "magnetic_order": "none"}, "run_times": {"this_property": ["Our DFT code, r²SCAN single point with Bader charges (12 atoms, 448 k-points): 23 s on 16 vCPUs (AMD EPYC)."]}}